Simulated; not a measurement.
{"material": "P4₂/mnm TaO₂(100) on R-3m CuGaO₂(11-20)", "family": "metals on semiconductors and insulators", "design": {"substrate": "CuGaO2", "film": "TaO2", "fit": 1}, "method": "One abrupt interface between two stoichiometric slabs in vacuum, at 0 K, with the film strained to the substrate. Indices are on the axes of each space group's standard setting. Each crystal was relaxed beforehand in r²SCAN+rVV10 in VASP. The learned potential PET-MAD ranked its faces and endings, and with D3 chose the arrangement, and but for magnetic metals and some other magnets set the film's thinning and inner displacements and each slab's far face, which DFT holds as they are. r²SCAN+rVV10 in our DFT code (PAW, 480 eV, dipole correction) relaxed up to 6 Å on each side of the interface, and the same atoms of each slab alone, for up to three pairs of endings. The values are those of the pair with the highest work of separation less the cost of its two cuts, which is the potential's less what the bare slabs gain in DFT. Band edges are those of the unstrained bulk crystals in HSE06, plus any spin–orbit shift from r²SCAN in VASP, lined up by the atoms' potentials in each slab's middle, and followed to the interface along any field there.", "check_against_measurements": {"summary": "The barriers were compared with published measurements on 249 pairs, whatever face was measured and with a pair's two barriers related by its measured gap, and were 0.45 eV off for electrons and 0.53 for holes (root mean square), with the largest misses on wide gaps. Their differences between two substrates under one metal beat predicting none, though for electrons only narrowly without the gaps of over 5 eV, but those between two metals on one substrate didn't: they were 0.44 eV off against 0.38, though 70% of those measured at 0.2 eV or more had the right sign. The works were compared with those of 62 pairs, mostly from liquid drops on ceramics or glass and then raised by 28% (the median by which the solid metals' calculated surface energies exceed their liquids' measured surface tensions), and were 0.76 J/m² too high on average, most of all on nitrides, SiC and diamond, and their differences were worse than predicting none (1.04 against 0.54 J/m²). The dipole is unchecked. Where two metals' barriers were calculated to differ by 0.65 eV or more, the measured difference was typically a third of that, so a ranking of metals is the calculation's, and may not hold in real contacts. The 25 electron barriers that were calculated at 0.6 eV or less, with 1.5 eV or more for holes, were 0.5 eV too low on average. About a fifth of the library was added after this comparison: most of its magnets, ordered alloys and semimetals, every crystal of over 24 atoms, and those with Pr, Nd or a noble gas. Eleven electron barriers with those metals, seven of them Cr's, were then 0.77 eV off, or 0.43 without Cr on BN, which was 2.2 eV too low. Three more were stopped unfinished.", "properties": {"electron barrier": {"bar": "missed, with an error in a change of substrate of 0.63 eV, against a bar of 0.40 and 1.31 for predicting no change", "least_change_taken_as_resolved": "0.65 eV"}, "hole barrier": {"bar": "missed, with an error in a change of substrate of 0.80 eV, against a bar of 0.40 and 1.71 for predicting no change", "least_change_taken_as_resolved": "0.8 eV"}}, "failed": {"a barrier's change between two metals on one substrate": "an error of 0.44 eV, against a bar of 0.40 and 0.38 for predicting no change", "work of separation": "an error in a change of 1.04 J/m², against a bar of 0.45 and 0.54 for predicting no change"}}, "known_limit": "Against measurements of liquid metals on crystals with a gap, this method's works of separation did worse than predicting no change. They are those of ideal, clean faces, and can be many times the measured ones, above all on diamond, SiC and nitrides. Our DFT code often warns that a k-mesh, which is shifted off Γ, lacks the crystal's symmetry. For 107 bulk crystals with that warning, the HSE06 gaps were within 0.1 eV of VASP's. Its effect on the slabs is untested.", "warnings": ["Nothing tests how far the two crystals would react in time, or whether this interface could be grown. Other faces, endings or oxygen contents can give very different values."], "caution": "Some of these results are doubtful; see the notes after them.", "substrate": {"formula": "CuGaO2", "space_group": "R-3m", "lattice_lengths_A": [2.96, 2.96, 17.18], "face": "(11-20)", "cells_in_the_ending": 1, "outer_planes_before_relaxing": "CuGaO₂, CuGaO₂ at 1.5 Å, CuGaO₂ at 3.0 Å", "on_the_relaxed_bare_face": "each element's outermost atom lies at a depth of 0.0 Å for O, 0.1 Å for Cu and 0.2 Å for Ga", "hse06_gap_eV": 2.44, "r2scan_rvv10_gap_without_spin_orbit_coupling_eV": 1.27, "spin_orbit_coupling_included": true, "bare_ionisation_energy_eV": 5.54, "bare_electron_affinity_eV": 3.1}, "film": {"formula": "TaO2", "space_group": "P4_2/mnm", "lattice_lengths_A": [4.948, 4.948, 2.853], "face": "(100)", "cells_in_the_ending": 1, "outer_planes_before_relaxing": "O, Ta at 1.1 Å, O at 2.1 Å, O at 2.5 Å", "on_the_relaxed_bare_face": "each element's outermost atom lies at a depth of 0.0 Å for O and 0.9 Å for Ta", "note": "The lattice lengths are the unstrained crystal's, and the bare levels the strained film's.", "bare_work_function_eV": 4.03}, "fit": "4 cells of TaO₂(100) on 2 of CuGaO₂(11-20), with [001] along [1-10-1], in 58.7 Å² and 180 atoms; the film is strained by +4.7% and −0.7% in the plane and −3.4% along its normal", "values": {"electron_barrier_eV": 0.06, "hole_barrier_eV": 2.39, "work_of_separation_J_per_m2": 1.65, "shortest_distance_across_A": 1.82, "interface_dipole_eV": 0.87}, "standard_errors": {"electron_barrier_eV": 0.2, "hole_barrier_eV": 0.2, "interface_dipole_eV": 0.2}, "definitions": {"electron_barrier_eV": "The substrate's conduction edge less the Fermi level.", "hole_barrier_eV": "The Fermi level less the substrate's valence edge.", "work_of_separation_J_per_m2": "The energy to part the interface into two relaxed slabs, with the film still strained.", "shortest_distance_across_A": "The shortest distance between an atom of the substrate and one of the film.", "interface_dipole_eV": "How far joining raises the film's levels against the substrate's, from where a common vacuum level puts them.", "standard_errors": "Rough allowances for tied endings, a field in a slab, charge in r²SCAN's bands or a semimetal's gap on the k-mesh. They aren't statistical, and leave out the method's own error."}, "search": ["the learned potential PET-MAD, with D3's dispersion, relaxed 32 placings, and has a work of separation of 1.69 J/m² for this one", "CuGaO₂ ends, before relaxing and in one cell of its face, in CuGaO₂, CuGaO₂ at 1.5 Å, CuGaO₂ at 3.0 Å", "TaO₂ ends, before relaxing and in one cell of its face, in O, Ta at 1.1 Å, O at 2.1 Å, O at 2.5 Å"], "other_endings": [], "bonding": "shortest distance across 1.82 Å (O–Ga, the film's atom first); contacts within 1.17 times their covalent radii and 0.7 Å of both atoms' shortest: O–Ga 5.1 per nm² at 1.82–2.01 Å, O–Cu 1.7 per nm² at 1.88 Å, Ta–O 6.8 per nm² at 1.93–2.27 Å", "structure": {"cell_A": [[1.709, 5.727, 0.0], [-10.254, 0.0, 0.0], [0.0, 0.0, 48.0]], "symbols": "Cu Ga O O Cu Ga O O Cu Ga O O Cu Ga O O Cu Ga O O Cu Ga O O Cu Ga O O Cu Ga O O Cu Ga O O Cu Ga O O Cu Ga O O Cu Ga O O Cu Ga O O Cu Ga O O Cu Ga O O Cu Ga O O Cu Ga O O Cu Ga O O Cu Ga O O Cu Ga O O Cu Ga O O Cu Ga O O Cu Ga O O Cu Ga O O Cu Ga O O Cu Ga O O Cu Ga O O Cu Ga O O Cu Ga O O Cu Ga O O O Ta O O Ta O O Ta O O Ta O O Ta O O Ta O O Ta O O Ta O O Ta O O Ta O O Ta O O Ta O O Ta O O Ta O O Ta O O Ta O O Ta O O Ta O O Ta O O Ta O", "substrate_atoms": 120, "positions_from_the_learned_potential_A": [[-3.42, 5.72, 7.5], [-1.71, 2.86, 7.56], [-3.24, 3.86, 7.36], [-0.18, 1.85, 7.37], [-0.86, 5.72, 8.98], [-4.27, 2.86, 8.74], [-0.8, 3.89, 8.9], [-2.62, 1.83, 8.9], [-3.41, 5.72, 10.34], [-1.71, 2.86, 10.38], [-3.4, 3.87, 10.32], [-0.01, 1.86, 10.33], [-0.85, 5.73, 11.83], [-4.27, 2.86, 11.79], [-0.85, 3.88, 11.83], [-2.57, 1.85, 11.83], [-5.13, 0.0, 13.29], [-1.71, 2.86, 13.29], [-3.42, 3.88, 13.29], [0.0, 1.85, 13.29], [-2.56, 0.0, 14.77], [-4.27, 2.86, 14.77], [-0.85, 3.88, 14.77], [-2.56, 1.85, 14.77], [-5.13, 0.0, 16.25], [-1.71, 2.86, 16.25], [-3.42, 3.88, 16.25], [0.0, 1.85, 16.25], [-2.56, 0.0, 17.73], [-4.27, 2.86, 17.73], [-0.85, 3.88, 17.73], [-2.56, 1.85, 17.73], [-5.13, 0.0, 19.21], [-1.71, 2.86, 19.21], [-3.42, 3.88, 19.21], [0.0, 1.85, 19.21], [-2.56, 0.0, 20.69], [-4.27, 2.86, 20.69], [-0.85, 3.88, 20.69], [-2.56, 1.85, 20.69], [-5.13, 0.0, 22.17], [-1.71, 2.86, 22.17], [-3.42, 3.88, 22.17], [0.0, 1.85, 22.17], [-0.84, 5.71, 23.66], [-4.27, 2.87, 23.64], [-0.85, 3.85, 23.68], [-2.57, 1.84, 23.65], [-3.42, 5.71, 24.98], [-1.75, 2.85, 25.11], [-3.43, 3.86, 25.16], [-0.04, 1.8, 25.12], [-2.53, 0.03, 26.46], [-4.33, 2.73, 26.74], [-0.76, 3.84, 26.62], [-2.52, 1.93, 26.65], [-3.22, 5.52, 27.35], [-1.81, 3.19, 28.07], [-3.56, 3.84, 28.28], [-9.04, 2.58, 28.49], [-8.54, 5.72, 7.5], [-6.84, 2.86, 7.56], [-8.36, 3.86, 7.36], [-5.31, 1.85, 7.37], [-5.98, 5.72, 8.98], [-9.4, 2.86, 8.74], [-5.92, 3.89, 8.9], [-7.75, 1.83, 8.9], [-8.54, 5.72, 10.34], [-6.84, 2.86, 10.38], [-8.53, 3.87, 10.32], [-5.14, 1.86, 10.33], [-5.98, 5.73, 11.83], [0.85, 2.86, 11.79], [-5.98, 3.88, 11.83], [-7.69, 1.85, 11.83], [-10.25, 0.0, 13.29], [-6.84, 2.86, 13.29], [-8.54, 3.88, 13.29], [-5.13, 1.85, 13.29], [-7.69, 0.0, 14.77], [-9.4, 2.86, 14.77], [-5.98, 3.88, 14.77], [-7.69, 1.85, 14.77], [-10.25, 0.0, 16.25], [-6.84, 2.86, 16.25], [-8.54, 3.88, 16.25], [-5.13, 1.85, 16.25], [-7.69, 0.0, 17.73], [-9.4, 2.86, 17.73], [-5.98, 3.88, 17.73], [-7.69, 1.85, 17.73], [-10.25, 0.0, 19.21], [-6.84, 2.86, 19.21], [-8.54, 3.88, 19.21], [-5.13, 1.85, 19.21], [-7.69, 0.0, 20.69], [-9.4, 2.86, 20.69], [-5.98, 3.88, 20.69], [-7.69, 1.85, 20.69], [-10.25, 0.0, 22.17], [-6.84, 2.86, 22.17], [-8.54, 3.88, 22.17], [-5.13, 1.85, 22.17], [-7.66, 0.01, 23.64], [0.85, 2.86, 23.62], [-5.97, 3.88, 23.65], [-7.69, 1.86, 23.65], [1.63, 5.68, 25.02], [-6.81, 2.88, 25.09], [-8.56, 3.85, 25.17], [-5.11, 1.85, 25.14], [-7.37, 0.03, 26.28], [-9.44, 2.73, 26.52], [-5.96, 3.88, 26.63], [-7.64, 1.94, 26.58], [-8.57, 0.6, 28.35], [-7.33, 3.46, 27.93], [-8.31, 5.08, 28.18], [-4.68, 1.46, 28.18], [-4.0, 5.61, 40.64], [-5.67, 1.43, 39.46], [-0.85, 4.64, 38.72], [-4.35, 1.02, 38.14], [-2.03, 5.0, 37.11], [-2.28, 0.4, 36.15], [-3.39, 5.42, 35.73], [-5.64, 1.42, 34.72], [-0.61, 4.55, 33.75], [-4.27, 0.98, 33.39], [-1.88, 5.1, 32.31], [-2.11, 0.36, 31.27], [-3.16, 5.24, 30.77], [-5.37, 1.35, 29.97], [-0.62, 4.34, 29.24], [0.7, 4.18, 40.64], [-0.97, 0.0, 39.46], [-6.4, 3.21, 38.72], [-8.2, 5.32, 38.14], [-7.59, 3.57, 37.11], [-6.13, 4.69, 36.15], [-8.95, 3.99, 35.73], [0.77, 5.71, 34.72], [-6.18, 3.15, 33.76], [-8.06, 5.28, 33.28], [-7.58, 3.41, 32.28], [-6.03, 4.68, 31.49], [-8.73, 4.16, 30.82], [0.75, 5.63, 29.67], [-6.2, 3.16, 29.33], [-4.86, 2.75, 40.64], [-4.81, 4.3, 39.46], [-1.7, 1.78, 38.72], [-3.5, 3.88, 38.14], [-2.89, 2.14, 37.11], [-1.43, 3.26, 36.15], [-4.25, 2.56, 35.73], [-4.78, 4.28, 34.72], [-1.47, 1.73, 33.77], [-3.34, 3.85, 33.28], [-2.82, 1.97, 32.31], [-1.22, 3.17, 31.53], [-3.98, 2.64, 30.83], [-4.77, 4.31, 30.03], [-1.23, 1.76, 29.13], [-0.16, 1.32, 40.64], [-0.11, 2.86, 39.46], [-7.25, 0.35, 38.72], [-9.05, 2.45, 38.14], [-8.44, 0.71, 37.11], [-6.98, 1.83, 36.15], [-9.8, 1.13, 35.73], [-0.08, 2.85, 34.72], [-7.04, 0.28, 33.77], [-8.91, 2.42, 33.48], [-8.35, 0.83, 32.28], [-6.69, 1.74, 31.44], [-9.71, 0.81, 30.8], [0.25, 2.72, 30.31], [-6.9, 0.28, 29.21]], "relaxed_positions_A": [[-3.42, 5.72, 7.5], [-1.71, 2.86, 7.56], [-3.24, 3.86, 7.36], [-0.18, 1.85, 7.37], [-0.86, 5.72, 8.98], [-4.27, 2.86, 8.74], [-0.8, 3.89, 8.9], [-2.62, 1.83, 8.9], [-3.41, 5.72, 10.34], [-1.71, 2.86, 10.38], [-3.4, 3.87, 10.32], [-0.01, 1.86, 10.33], [-0.85, 5.73, 11.83], [-4.27, 2.86, 11.79], [-0.85, 3.88, 11.83], [-2.57, 1.85, 11.83], [-5.13, 0.0, 13.29], [-1.71, 2.86, 13.29], [-3.42, 3.88, 13.29], [0.0, 1.85, 13.29], [-2.56, 0.0, 14.77], [-4.27, 2.86, 14.77], [-0.85, 3.88, 14.77], [-2.56, 1.85, 14.77], [-5.13, 0.0, 16.25], [-1.71, 2.86, 16.25], [-3.42, 3.88, 16.25], [0.0, 1.85, 16.25], [-2.56, 0.0, 17.73], [-4.27, 2.86, 17.73], [-0.85, 3.88, 17.73], [-2.56, 1.85, 17.73], [-5.13, 0.0, 19.21], [-1.71, 2.86, 19.21], [-3.42, 3.88, 19.21], [0.0, 1.85, 19.21], [-2.56, 0.0, 20.69], [-4.27, 2.86, 20.69], [-0.85, 3.88, 20.69], [-2.56, 1.85, 20.69], [-5.13, 0.0, 22.17], [-1.71, 2.86, 22.17], [-3.42, 3.88, 22.17], [0.0, 1.85, 22.17], [-0.85, 5.71, 23.65], [-4.27, 2.86, 23.66], [-0.85, 3.86, 23.66], [-2.57, 1.84, 23.64], [-3.42, 5.71, 25.01], [-1.75, 2.86, 25.11], [-3.44, 3.86, 25.15], [-0.04, 1.79, 25.12], [-2.52, 0.03, 26.47], [-4.31, 2.72, 26.77], [-0.79, 3.85, 26.6], [-2.51, 1.91, 26.62], [-3.25, 5.62, 27.4], [-1.83, 3.2, 28.08], [-3.57, 3.88, 28.22], [-9.05, 2.53, 28.5], [-8.54, 5.72, 7.5], [-6.84, 2.86, 7.56], [-8.36, 3.86, 7.36], [-5.31, 1.85, 7.37], [-5.98, 5.72, 8.98], [-9.4, 2.86, 8.74], [-5.92, 3.89, 8.9], [-7.75, 1.83, 8.9], [-8.54, 5.72, 10.34], [-6.84, 2.86, 10.38], [-8.53, 3.87, 10.32], [-5.14, 1.86, 10.33], [-5.98, 5.73, 11.83], [0.85, 2.86, 11.79], [-5.98, 3.88, 11.83], [-7.69, 1.85, 11.83], [-10.25, 0.0, 13.29], [-6.84, 2.86, 13.29], [-8.54, 3.88, 13.29], [-5.13, 1.85, 13.29], [-7.69, 0.0, 14.77], [-9.4, 2.86, 14.77], [-5.98, 3.88, 14.77], [-7.69, 1.85, 14.77], [-10.25, 0.0, 16.25], [-6.84, 2.86, 16.25], [-8.54, 3.88, 16.25], [-5.13, 1.85, 16.25], [-7.69, 0.0, 17.73], [-9.4, 2.86, 17.73], [-5.98, 3.88, 17.73], [-7.69, 1.85, 17.73], [-10.25, 0.0, 19.21], [-6.84, 2.86, 19.21], [-8.54, 3.88, 19.21], [-5.13, 1.85, 19.21], [-7.69, 0.0, 20.69], [-9.4, 2.86, 20.69], [-5.98, 3.88, 20.69], [-7.69, 1.85, 20.69], [-10.25, 0.0, 22.17], [-6.84, 2.86, 22.17], [-8.54, 3.88, 22.17], [-5.13, 1.85, 22.17], [-7.68, 0.0, 23.64], [0.85, 2.86, 23.63], [-5.98, 3.87, 23.65], [-7.69, 1.85, 23.64], [1.65, 5.68, 25.04], [-6.8, 2.86, 25.1], [-8.56, 3.84, 25.16], [-5.11, 1.84, 25.15], [-7.45, -0.01, 26.35], [-9.45, 2.73, 26.53], [-5.97, 3.84, 26.64], [-7.65, 1.89, 26.54], [-8.52, 0.48, 28.53], [-7.35, 3.36, 27.95], [-8.28, 5.04, 28.22], [-4.46, 1.46, 28.34], [-4.01, 5.65, 40.66], [-5.68, 1.47, 39.48], [-0.86, 4.68, 38.75], [-4.36, 1.06, 38.17], [-2.05, 5.04, 37.14], [-2.29, 0.43, 36.17], [-3.4, 5.46, 35.76], [-5.65, 1.45, 34.74], [-0.65, 4.61, 33.77], [-4.33, 1.04, 33.41], [-1.91, 5.19, 32.29], [-2.07, 0.35, 31.25], [-3.18, 5.21, 30.72], [-5.19, 1.37, 30.12], [-0.62, 4.35, 29.2], [0.69, 4.22, 40.66], [-0.98, 0.04, 39.48], [-6.41, 3.25, 38.75], [-8.21, 5.35, 38.17], [-7.6, 3.61, 37.14], [-6.14, 4.73, 36.17], [-8.96, 4.03, 35.76], [0.76, 5.75, 34.74], [-6.22, 3.2, 33.79], [-8.11, 5.32, 33.33], [-7.58, 3.41, 32.29], [-6.02, 4.73, 31.48], [-8.72, 4.16, 30.8], [0.75, 5.64, 29.67], [-6.15, 3.11, 29.3], [-4.87, 2.78, 40.66], [-4.82, 4.33, 39.48], [-1.71, 1.81, 38.75], [-3.51, 3.92, 38.17], [-2.9, 2.17, 37.14], [-1.44, 3.3, 36.17], [-4.26, 2.6, 35.76], [-4.79, 4.32, 34.74], [-1.52, 1.75, 33.8], [-3.41, 3.92, 33.33], [-2.87, 1.98, 32.29], [-1.22, 3.19, 31.51], [-3.98, 2.81, 30.84], [-4.87, 4.39, 30.01], [-1.23, 1.76, 29.11], [-0.17, 1.35, 40.66], [-0.12, 2.9, 39.48], [-7.26, 0.38, 38.75], [-9.06, 2.49, 38.17], [-8.45, 0.74, 37.14], [-6.99, 1.86, 36.17], [-9.81, 1.16, 35.76], [-0.09, 2.88, 34.74], [-7.09, 0.32, 33.81], [-8.99, 2.48, 33.46], [-8.35, 0.89, 32.3], [-6.65, 1.76, 31.43], [-9.71, 0.84, 30.79], [0.22, 2.74, 30.35], [-6.76, 0.37, 29.18]], "largest_force_eV_per_A": 0.033}, "notes_on_the_results": {"warnings": ["The Fermi level has reached r²SCAN's own conduction band, whose carriers hold it back, so the barriers are less sure. The edges are read just behind the relaxed atoms.", "The joined cell has rearranged, moving an atom of Cu in CuGaO₂ by 1.8 Å, and another search could end elsewhere."]}, "run_times": ["structure search with the learned potential PET-MAD and D3 (180 atoms): 344 s on 16 vCPUs (Intel Xeon).", "r²SCAN+rVV10 potentials and edges of a bulk crystal in our DFT code (4 atoms): 4 s on 16 vCPUs (AMD EPYC).", "HSE06 band edges of a bulk crystal in our DFT code (4 atoms): 13 s on 16 vCPUs (Intel Xeon).", "r²SCAN+rVV10 relaxation of a slab in our DFT code, 3 runs (60 to 180 atoms): 141 to 2,731 s each on 16 vCPUs (AMD EPYC, Intel Xeon).", "r²SCAN+rVV10 single point of a slab in our DFT code (180 atoms): 621 s on 60 vCPUs (Intel Xeon).", "r²SCAN+rVV10 single point of a slab in our DFT code, 2 runs (60 to 120 atoms): 40 to 290 s each on 16 vCPUs (AMD EPYC, Intel Xeon)."]}